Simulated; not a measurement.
{"property": "segregation of a dopant, solute or vacancy to a planar fault", "host": "AlN", "host_structure": "wurtzite", "fault": "inversion domain boundary of the type IDB* on (1 0 -1 0)", "guest": "Mg on a site of Al, at a charge of −1", "series": ["Guests on sites of Al at the inversion domain boundary of the type IDB* on (1 0 -1 0) in wurtzite AlN"], "definition": "A segregation energy is that of the cell with the guest at a site, less that with it at the reference, 9.0 Å from the fault's middle. A negative one means that the fault binds the guest. The two elements change places across the boundary, and one side is shifted by c/2, so that as built no like atoms bond. The cell has a uniform background of opposite charge, and no free carriers. The record is for this charge alone, which needn't be the stable one.", "method": "r²SCAN, with plane waves and PAW, in a fixed periodic cell of 336 sites, in which the faults lie 19 Å apart and the guest 9.3 Å from its images. The learned potential PET-MAD, which knows no charge, relaxed 24 starts, with the guest or its neighbours pushed off each site. r²SCAN relaxed every atom, from each ideal site, shaken and without symmetry. The plane waves faded out smoothly about a cutoff of 510 eV, with Gaussian smearing of 0.01 eV, and energies are taken to zero width. The k-mesh was 2×2×1, shifted off Γ. The DFT code's search for lower electronic states ran on each final structure, and included magnetic ones. HSE06 and PBEsol repeated the main sites as single points on r²SCAN's structures, at 480 and 480 eV. The structures were scaled by 1.002 for PBEsol, which brings the pure host to that functional's own volume. There is no spin–orbit coupling, and no vibration or temperature. Neighbours are listed out to 2.30 Å, or to 1.22 times the nearest one's distance if that is more.", "known_errors": "No segregation energy has been checked against a measurement. Wider or longer cells moved ten guests' energies by 0.003 eV (3%) on average, and at most by 0.019. A search with about three times the starts, and harder shakes, changed one of 32 cases drawn at random by over 0.01 eV: an interstitial H, by 0.08. None of those guests had a lone pair.", "segregation_energy_on_the_site_nearest_the_fault's_middle_eV": {"r2SCAN": -0.076, "HSE06": -0.077, "PBEsol": -0.081}, "agreement": "The methods agree on the sign. They span 0.005, or 6% of their mean size.", "sites": [{"height_ang": -0.94, "segregation_energy_eV": {"r2SCAN": -0.076, "HSE06": -0.077, "PBEsol": -0.081}, "r2SCAN": {"without_the_guest": {"neighbours_ang": "2 N at 1.874, 1 N at 1.883, 1 N at 1.921", "bader_charge_e": 2.5}, "neighbours_ang": "2 N at 1.996, 1 N at 2.018, 1 N at 2.114", "move_off_the_site_ang": 0.07, "bader_charge_e": 1.69, "gap_on_a_mesh_that_misses_the_band_edges_eV": 4.5}}, {"height_ang": -1.8, "segregation_energy_eV": {"r2SCAN": 0.127, "HSE06": 0.125, "PBEsol": 0.119}, "r2SCAN": {"without_the_guest": {"neighbours_ang": "2 N at 1.871, 1 N at 1.890, 1 N at 1.896", "bader_charge_e": 2.51}, "neighbours_ang": "2 N at 1.996, 1 N at 2.031, 1 N at 2.036", "move_off_the_site_ang": 0.01, "bader_charge_e": 1.7, "gap_on_a_mesh_that_misses_the_band_edges_eV": 4.55}}, {"height_ang": -3.61, "segregation_energy_eV": {"r2SCAN": -0.035}, "r2SCAN": {"without_the_guest": {"neighbours_ang": "2 N at 1.887, 2 N at 1.895", "bader_charge_e": 2.5}, "neighbours_ang": "2 N at 2.017, 1 N at 2.034, 1 N at 2.046", "move_off_the_site_ang": 0.03, "bader_charge_e": 1.69, "gap_on_a_mesh_that_misses_the_band_edges_eV": 4.6}}, {"height_ang": -4.5, "segregation_energy_eV": {"r2SCAN": 0.021}, "r2SCAN": {"without_the_guest": {"neighbours_ang": "3 N at 1.888, 1 N at 1.901", "bader_charge_e": 2.5}, "neighbours_ang": "2 N at 2.017, 1 N at 2.028, 1 N at 2.048", "move_off_the_site_ang": 0.02, "bader_charge_e": 1.69, "gap_on_a_mesh_that_misses_the_band_edges_eV": 4.6}}, {"height_ang": -7.19, "segregation_energy_eV": {"r2SCAN": 0.003}, "r2SCAN": {"without_the_guest": {"neighbours_ang": "3 N at 1.888, 1 N at 1.900", "bader_charge_e": 2.5}, "neighbours_ang": "2 N at 2.018, 1 N at 2.026, 1 N at 2.048", "move_off_the_site_ang": 0.03, "bader_charge_e": 1.69, "gap_on_a_mesh_that_misses_the_band_edges_eV": 4.63}}, {"height_ang": 8.98, "role": "the reference", "stands_at_eV": 0.0, "r2SCAN": {"without_the_guest": {"neighbours_ang": "3 N at 1.888, 1 N at 1.900", "bader_charge_e": 2.5}, "neighbours_ang": "2 N at 2.018, 1 N at 2.026, 1 N at 2.048", "move_off_the_site_ang": 0.03, "bader_charge_e": 1.69, "gap_on_a_mesh_that_misses_the_band_edges_eV": 4.64}}], "clean_fault_r2SCAN": {"energy_mJ_per_m2": 245, "expansion_along_the_normal_ang": 0.029, "volume_for_each_site_ang3": 10.42}, "perfect_crystal_r2SCAN": {"space_group": "P6_3mc (186)", "unstrained_cell_to_which_the_indices_refer": {"a_ang": 3.107, "b_ang": 3.107, "c_ang": 4.979, "alpha": 90.0, "beta": 90.0, "gamma": 120.0}, "bulk_modulus_at_fixed_shape_and_sites_GPa": 211, "unstrained_gap_eV": 4.91}, "structures_r2SCAN": {"about": "The atoms are those nearest the guest, in Å from it, with z along the fault's normal.", "cell_ang": [[9.321, 0.0, 0.0], [0.0, 9.958, 0.0], [0.0, 0.0, 37.73]], "at_a_height_of_-0.94_ang": ["Mg 0.000 0.000 0.000", "N -1.665 0.562 -0.947", "N 1.665 0.562 -0.948", "N 0.000 -0.004 2.018", "N 0.000 -2.113 0.046", "Al 0.000 -1.879 1.885", "N 0.000 2.987 -0.013", "Al -1.570 2.407 -0.879", "Al 1.570 2.407 -0.879", "Al -1.568 -0.072 -2.669", "Al 1.568 -0.072 -2.669", "Al 3.106 -0.066 -0.015", "Al -3.106 -0.066 -0.015", "Al -1.541 -2.573 -0.846", "Al 1.541 -2.573 -0.846", "Al 1.551 0.600 2.763", "Al -1.551 0.600 2.763"], "at_the_reference": ["Mg 0.000 0.000 0.000", "N 1.659 -0.614 0.970", "N -1.659 -0.614 0.970", "N 0.000 -0.614 -1.931", "N 0.000 2.048 0.002", "Al 0.000 -2.466 -1.805", "N 0.000 -3.056 0.002", "Al 1.565 -2.465 0.907", "Al -1.565 -2.465 0.907", "Al 0.000 2.518 -1.782", "Al 1.545 2.518 0.895", "Al -1.545 2.518 0.895", "Al 3.104 0.012 0.018", "Al -3.104 0.012 0.018", "Al 1.546 0.014 -2.701", "Al -1.545 0.014 -2.701", "Al 1.568 0.012 2.693", "Al -1.568 0.012 2.693"]}, "run_times": ["r²SCAN relaxation of the perfect crystal, in the DFT code (4 atoms): 10 s on 8 vCPUs (AMD EPYC).", "a search of a boundary's structures on the learned potential PET-MAD (56 atoms): 50 s on 16 vCPUs (AMD EPYC).", "r²SCAN relaxation of a fault, with single points of it and of the perfect crystal, in the DFT code (56 atoms): 285 s on 16 vCPUs (AMD EPYC).", "a search of a guest's sites and forms on the learned potential PET-MAD (336 atoms): 133 s on 16 vCPUs (Intel Xeon).", "r²SCAN runs of the wide cell without a guest, in the DFT code, 2 runs (336 atoms): 17 to 100 s each on 16 vCPUs (AMD EPYC).", "r²SCAN relaxation and single point of a guest at one site, in the DFT code, 6 runs (336 atoms): 267 to 1,086 s each on 16 vCPUs (AMD EPYC, Intel Xeon).", "HSE06 single points on r²SCAN's structures, in the DFT code (336 atoms): 60 s on one H100.", "PBEsol search for the perfect crystal's volume, in the DFT code (4 atoms): 4 s on 8 vCPUs (AMD EPYC).", "PBEsol single points on r²SCAN's structures, in the DFT code, 3 runs (336 atoms): 115 to 201 s each on 16 vCPUs (AMD EPYC, Intel Xeon)."]}